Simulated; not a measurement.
{"material": "amorphous Al₆₂Si₃₁Ta₇ oxide", "family": "silicate, aluminate and oxynitride glasses", "design": {"Al": 62, "Mg": 0, "Sr": 0, "La": 0, "Y": 0, "Sc": 0, "Ta": 7, "Ti": 0, "nitrogen": 0}, "nominal_atomic_percent": {"Al": 22.75, "Si": 11.38, "Ta": 2.57, "O": 63.3}, "method": "One small cell of this glass, which a learned potential quenched from the melt. r²SCAN in the DFT code relaxed the atoms without spin, in a cell whose volume the potential had set, and HSE06 was run on the result. A gap lies between a cell's highest filled and lowest empty levels at Γ, so tail and defect states count. The formation energy is from the elements' crystals and O₂ and N₂ molecules, with no correction. The quench is many orders of magnitude faster than any real melt's, and the glass has no hydrogen or pores, so a deposited film may be denser or lighter. This composition may crystallise or unmix when it is really melted.", "check_against_measurements": "None of these values has been checked against measurements.", "atoms_in_the_cell": {"Al": 18, "O": 50, "Si": 9, "Ta": 2}, "shows_crystalline_order": false, "formation_energy_ev_per_atom": -3.043, "r2scan_gap_ev": 4.665, "hse06_gap_ev": 5.803, "relaxation": {"converged": true, "steps": 7, "energy_change_ev": -0.102, "largest_force_left_ev_per_angstrom": 0.038}, "structure_from_the_learned_potential": {"cubic_cell_side_angstrom": 10.093, "positions_angstrom": {"Al": [[2.857, 0.228, 7.866], [1.079, 8.98, 1.466], [9.361, 1.282, 2.092], [4.751, 1.876, 6.759], [6.587, 4.959, 8.946], [9.352, 8.284, 4.18], [7.898, 7.9, 8.418], [2.524, 2.872, 4.816], [3.44, 8.668, 0.453], [10.061, 5.26, 4.672], [9.792, 0.118, 9.181], [0.865, 4.982, 9.401], [1.895, 5.706, 6.437], [4.075, 2.744, 2.525], [3.697, 9.99, 3.362], [1.257, 8.034, 8.416], [3.888, 8.634, 6.07], [1.95, 7.52, 3.871]], "O": [[3.588, 1.595, 3.788], [4.169, 3.334, 5.84], [3.076, 8.718, 4.482], [7.588, 8.636, 3.921], [2.76, 9.427, 1.939], [6.437, 1.649, 7.076], [3.782, 1.989, 8.292], [1.269, 6.207, 8.079], [5.476, 8.026, 5.682], [1.225, 0.167, 8.413], [7.002, 6.726, 9.518], [0.352, 4.891, 2.828], [2.668, 3.725, 3.06], [5.347, 9.709, 2.958], [7.767, 0.726, 2.442], [7.948, 4.432, 2.401], [5.991, 5.327, 5.26], [9.662, 2.793, 1.33], [7.024, 9.379, 8.338], [3.925, 2.062, 0.963], [2.702, 8.475, 7.402], [0.528, 8.187, 2.93], [4.046, 0.28, 6.482], [8.596, 1.322, 8.662], [1.52, 4.291, 5.39], [1.081, 6.7, 5.172], [9.088, 4.386, 5.843], [7.749, 7.054, 6.907], [6.157, 4.33, 0.382], [5.331, 4.818, 7.771], [4.706, 7.564, 0.415], [1.693, 1.51, 5.64], [7.848, 3.999, 8.252], [10.039, 0.091, 0.878], [5.441, 3.723, 2.832], [7.061, 8.569, 1.31], [3.585, 5.959, 6.194], [1.782, 8.113, 0.055], [9.532, 5.26, 0.325], [9.223, 1.663, 6.068], [2.573, 6.372, 2.749], [6.215, 6.256, 2.104], [6.054, 1.361, 9.625], [10.056, 9.383, 5.324], [0.57, 3.636, 8.282], [1.997, 4.784, 0.66], [9.563, 8.438, 8.724], [3.803, 10.005, 9.471], [0.187, 1.201, 3.555], [8.77, 6.591, 4.41]], "Si": [[4.775, 4.873, 6.282], [4.444, 1.437, 9.707], [9.337, 4.324, 1.615], [6.896, 9.51, 2.663], [0.255, 0.89, 5.152], [6.215, 7.272, 0.826], [7.02, 0.882, 8.38], [1.984, 4.977, 2.245], [6.393, 4.62, 1.932]], "Ta": [[9.163, 3.18, 7.269], [6.952, 6.97, 5.266]]}}, "structure_relaxed_by_dft": {"cubic_cell_side_angstrom": 10.093, "positions_angstrom": {"Al": [[2.868, 0.229, 7.872], [1.079, 8.987, 1.472], [9.357, 1.295, 2.086], [4.762, 1.892, 6.782], [6.573, 4.933, 8.949], [9.355, 8.292, 4.202], [7.85, 7.911, 8.408], [2.525, 2.864, 4.808], [3.439, 8.647, 0.461], [10.067, 5.283, 4.659], [9.78, 0.112, 9.18], [0.868, 4.992, 9.402], [1.888, 5.706, 6.436], [4.081, 2.741, 2.518], [3.71, 9.984, 3.353], [1.247, 8.078, 8.407], [3.91, 8.647, 6.071], [1.961, 7.522, 3.87]], "O": [[3.608, 1.59, 3.783], [4.166, 3.33, 5.843], [3.087, 8.725, 4.486], [7.589, 8.654, 3.93], [2.759, 9.418, 1.942], [6.444, 1.69, 7.111], [3.769, 1.971, 8.302], [1.264, 6.231, 8.077], [5.49, 8.03, 5.651], [1.216, 0.086, 8.392], [6.983, 6.715, 9.51], [0.356, 4.89, 2.826], [2.663, 3.707, 3.048], [5.349, 9.693, 2.922], [7.752, 0.74, 2.412], [7.95, 4.39, 2.404], [5.992, 5.345, 5.28], [9.685, 2.795, 1.304], [6.953, 9.372, 8.311], [3.909, 2.046, 0.967], [2.727, 8.473, 7.4], [0.535, 8.204, 2.946], [4.071, 0.287, 6.493], [8.582, 1.299, 8.678], [1.52, 4.287, 5.388], [1.078, 6.716, 5.178], [9.112, 4.466, 5.883], [7.729, 7.047, 6.885], [6.153, 4.295, 0.382], [5.309, 4.78, 7.778], [4.717, 7.557, 0.445], [1.697, 1.508, 5.625], [7.866, 4.024, 8.265], [10.037, 0.086, 0.876], [5.435, 3.729, 2.838], [7.086, 8.557, 1.308], [3.583, 5.948, 6.191], [1.776, 8.109, 0.059], [9.53, 5.265, 0.322], [9.243, 1.706, 6.063], [2.59, 6.355, 2.773], [6.241, 6.234, 2.096], [6.044, 1.341, 9.647], [10.048, 9.404, 5.344], [0.586, 3.657, 8.252], [2.003, 4.793, 0.659], [9.522, 8.434, 8.724], [3.795, 9.992, 9.482], [0.171, 1.204, 3.555], [8.771, 6.597, 4.39]], "Si": [[4.769, 4.863, 6.286], [4.436, 1.424, 9.718], [9.342, 4.317, 1.607], [6.908, 9.51, 2.652], [0.248, 0.91, 5.153], [6.228, 7.266, 0.835], [7.007, 0.881, 8.398], [1.989, 4.971, 2.247], [6.403, 4.597, 1.93]], "Ta": [[9.17, 3.224, 7.25], [6.948, 6.967, 5.243]]}}, "run_times": ["a learned potential's quench at 7 K/ps in LAMMPS, 4 melts to a run, 4 runs (398 to 403 atoms): 2,643 to 5,049 s each on 4 vCPUs (AMD EPYC, Intel Xeon).", "a learned potential's quench of 6 small cells in LAMMPS (79 atoms): 306 s on 4 vCPUs (AMD EPYC).", "r²SCAN relaxation, 6 runs (79 atoms): 18 to 48 s each on 16 vCPUs (AMD EPYC).", "r²SCAN single point, 6 runs (79 atoms): 6 to 20 s each on 16 vCPUs (AMD EPYC, Intel Xeon).", "HSE06 single point, 6 runs (79 atoms): 11 to 34 s each on 16 vCPUs (AMD EPYC, Intel Xeon)."]}